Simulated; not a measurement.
{"material": "Cmcm VB(010) on F-43m InSb(100)", "family": "metals on semiconductors and insulators", "design": {"substrate": "InSb", "film": "VB", "fit": 1}, "method": "One abrupt interface between two stoichiometric slabs in vacuum, at 0 K, with the film strained to the substrate. Indices are on the axes of each space group's standard setting. Each crystal was relaxed beforehand in r²SCAN+rVV10 in VASP. The learned potential PET-MAD ranked its faces and endings, and with D3 chose the arrangement, and but for magnetic metals and some other magnets set the film's thinning and inner displacements and each slab's far face, which DFT holds as they are. r²SCAN+rVV10 in our DFT code (PAW, 480 eV, dipole correction) relaxed up to 6 Å on each side of the interface, and the same atoms of each slab alone, for up to three pairs of endings. The values are those of the pair with the highest work of separation less the cost of its two cuts, which is the potential's less what the bare slabs gain in DFT. Band edges are those of the unstrained bulk crystals in HSE06, plus any spin–orbit shift from r²SCAN in VASP, lined up by the atoms' potentials in each slab's middle, and followed to the interface along any field there.", "check_against_measurements": {"summary": "The barriers were compared with published measurements on 249 pairs, whatever face was measured and with a pair's two barriers related by its measured gap, and were 0.45 eV off for electrons and 0.53 for holes (root mean square), with the largest misses on wide gaps. Their differences between two substrates under one metal beat predicting none, though for electrons only narrowly without the gaps of over 5 eV, but those between two metals on one substrate didn't: they were 0.44 eV off against 0.38, though 70% of those measured at 0.2 eV or more had the right sign. The works were compared with those of 62 pairs, mostly from liquid drops on ceramics or glass and then raised by 28% (the median by which the solid metals' calculated surface energies exceed their liquids' measured surface tensions), and were 0.76 J/m² too high on average, most of all on nitrides, SiC and diamond, and their differences were worse than predicting none (1.04 against 0.54 J/m²). The dipole is unchecked. Where two metals' barriers were calculated to differ by 0.65 eV or more, the measured difference was typically a third of that, so a ranking of metals is the calculation's, and may not hold in real contacts. The 25 electron barriers that were calculated at 0.6 eV or less, with 1.5 eV or more for holes, were 0.5 eV too low on average. About a fifth of the library was added after this comparison: most of its magnets, ordered alloys and semimetals, every crystal of over 24 atoms, and those with Pr, Nd or a noble gas. Eleven electron barriers with those metals, seven of them Cr's, were then 0.77 eV off, or 0.43 without Cr on BN, which was 2.2 eV too low. Three more were stopped unfinished.", "properties": {"electron barrier": {"bar": "missed, with an error in a change of substrate of 0.63 eV, against a bar of 0.40 and 1.31 for predicting no change", "least_change_taken_as_resolved": "0.65 eV"}, "hole barrier": {"bar": "missed, with an error in a change of substrate of 0.80 eV, against a bar of 0.40 and 1.71 for predicting no change", "least_change_taken_as_resolved": "0.8 eV"}}, "failed": {"a barrier's change between two metals on one substrate": "an error of 0.44 eV, against a bar of 0.40 and 0.38 for predicting no change", "work of separation": "an error in a change of 1.04 J/m², against a bar of 0.45 and 0.54 for predicting no change"}}, "known_limit": "Against measurements of liquid metals on crystals with a gap, this method's works of separation did worse than predicting no change. They are those of ideal, clean faces, and can be many times the measured ones, above all on diamond, SiC and nitrides. Our DFT code often warns that a k-mesh, which is shifted off Γ, lacks the crystal's symmetry. For 107 bulk crystals with that warning, the HSE06 gaps were within 0.1 eV of VASP's. Its effect on the slabs is untested.", "warnings": ["Nothing tests how far the two crystals would react in time, or whether this interface could be grown. Other faces, endings or oxygen contents can give very different values."], "caution": "Some of these results are doubtful; see the notes after them.", "substrate": {"formula": "InSb", "space_group": "F-43m", "lattice_lengths_A": [6.528, 6.528, 6.528], "face": "(100)", "cells_in_the_ending": 2, "outer_planes_before_relaxing": "In, Sb₂ at 1.6 Å", "on_the_relaxed_bare_face": "each element's outermost atom lies at a depth of 0.0 Å for In and 0.1 Å for Sb", "hse06_gap_eV": 0.09, "r2scan_rvv10_gap_without_spin_orbit_coupling_eV": 0.09, "spin_orbit_coupling_included": true, "bare_ionisation_energy_eV": 4.36, "bare_electron_affinity_eV": 4.28}, "film": {"formula": "VB", "space_group": "Cmcm", "lattice_lengths_A": [3.031, 7.999, 2.955], "face": "(010)", "cells_in_the_ending": 1, "outer_planes_before_relaxing": "V, B at 0.7 Å, B at 1.7 Å, V at 2.4 Å", "on_the_relaxed_bare_face": "each element's outermost atom lies at a depth of 0.0 Å for V and 0.7 Å for B", "note": "The lattice lengths are the unstrained crystal's, and the bare levels the strained film's.", "bare_work_function_eV": 4.24}, "fit": "5 cells of VB(010) on 2 of InSb(100), with [201] along [001], in 42.6 Å² and 88 atoms; the film is strained by −1.2% and −3.7% in the plane and +0.9% along its normal", "values": {"electron_barrier_eV": -0.35, "hole_barrier_eV": 0.44, "work_of_separation_J_per_m2": 2.92, "shortest_distance_across_A": 2.65, "interface_dipole_eV": 0.32}, "standard_errors": {"electron_barrier_eV": 0.35, "hole_barrier_eV": 0.35, "interface_dipole_eV": 0.35}, "definitions": {"electron_barrier_eV": "The substrate's conduction edge less the Fermi level.", "hole_barrier_eV": "The Fermi level less the substrate's valence edge.", "work_of_separation_J_per_m2": "The energy to part the interface into two relaxed slabs, with the film still strained.", "shortest_distance_across_A": "The shortest distance between an atom of the substrate and one of the film.", "interface_dipole_eV": "How far joining raises the film's levels against the substrate's, from where a common vacuum level puts them.", "standard_errors": "Rough allowances for tied endings, a field in a slab, charge in r²SCAN's bands or a semimetal's gap on the k-mesh. They aren't statistical, and leave out the method's own error."}, "search": ["the learned potential PET-MAD, with D3's dispersion, relaxed 64 placings of 4 pairs of endings, and has a work of separation of 3.11 J/m² for this one", "InSb(100) is made neutral by a partly filled outer plane, and ends, before relaxing and in 2 cells of its face, in In, Sb₂ at 1.6 Å", "VB ends, before relaxing and in one cell of its face, in V, B at 0.7 Å, B at 1.7 Å, V at 2.4 Å"], "other_endings": ["in the same DFT with InSb ending in Sb, In₂ at 1.6 Å, which ranks 0.48 J/m² behind: electron barrier −0.01 eV, hole barrier 0.10 eV, dipole +0.09 eV and work of separation 2.74 J/m², with a bare ionisation energy of 4.24 eV for InSb and B–Sb nearest across (its joined cell's furthest atom, of Sb, moved 1.88 Å; less sure, for a field in a slab, a negative barrier, states deep in a bare slab's gap, a rearranged joined cell, a rearranged bare slab and a slab that may have changed form)"], "bonding": "shortest distance across 2.65 Å (V–Sb, the film's atom first); contacts within 1.17 times their covalent radii and 0.7 Å of both atoms' shortest: V–Sb 18.8 per nm² at 2.65–2.95 Å, V–In 18.8 per nm² at 2.71–3.23 Å", "structure": {"cell_A": [[4.616, 4.616, 0.0], [-4.616, 4.616, 0.0], [0.0, 0.0, 44.8]], "symbols": "In Sb Sb In In Sb Sb In In Sb Sb In In Sb Sb In In Sb Sb In In Sb Sb In In Sb Sb In V B B V V B B V V B B V V B B V V B B V V B B V V B B V V B B V V B B V V B B V V B B V V B B V V B B V V B B V V B B V", "substrate_atoms": 28, "positions_from_the_learned_potential_A": [[-2.29, 6.9, 6.55], [-0.36, 2.31, 6.52], [0.4, 6.92, 6.52], [-4.61, 4.61, 8.22], [0.0, 4.61, 8.22], [2.31, 4.6, 9.87], [-2.3, 4.63, 9.88], [-2.31, 6.92, 11.49], [-2.31, 2.31, 11.49], [0.0, 2.31, 13.12], [0.0, 6.92, 13.12], [-4.62, 4.62, 14.75], [0.0, 4.62, 14.75], [2.31, 4.62, 16.39], [-2.31, 4.62, 16.39], [2.31, 2.31, 18.02], [-2.31, 2.31, 18.02], [-0.0, 2.31, 19.65], [0.0, 6.92, 19.65], [-4.62, 4.62, 21.28], [0.0, 4.62, 21.28], [2.27, 4.36, 22.94], [-2.2, 5.21, 22.94], [1.89, 3.8, 25.79], [1.99, 7.11, 23.49], [-1.3, 2.05, 26.02], [0.32, 7.87, 25.91], [-1.04, 5.13, 25.73], [-1.06, 3.57, 38.28], [-0.14, 1.72, 37.65], [-1.52, 2.18, 36.66], [4.02, 4.95, 35.95], [-1.52, 2.18, 34.32], [0.32, 3.1, 33.63], [-1.06, 3.56, 32.63], [-0.14, 1.72, 31.94], [-1.06, 3.57, 30.3], [-0.13, 1.71, 29.59], [-1.52, 2.17, 28.68], [4.03, 4.93, 27.92], [2.63, 5.41, 38.28], [3.55, 3.56, 37.65], [2.17, 4.03, 36.66], [-1.52, 6.8, 35.95], [2.17, 4.03, 34.32], [4.02, 4.95, 33.63], [2.63, 5.41, 32.63], [3.55, 3.56, 31.94], [2.63, 5.41, 30.31], [3.55, 3.56, 29.6], [2.17, 4.04, 28.64], [-1.52, 6.81, 27.89], [1.71, 2.64, 38.28], [-1.98, 5.41, 37.65], [1.25, 1.26, 36.66], [-2.44, 4.03, 35.95], [1.25, 1.26, 34.32], [-1.52, 6.8, 33.63], [1.71, 2.64, 32.63], [-1.98, 5.41, 31.93], [1.71, 2.64, 30.3], [-1.99, 5.41, 29.58], [1.25, 1.26, 28.6], [-2.45, 4.0, 27.9], [-3.83, 4.49, 38.28], [1.71, 7.26, 37.65], [0.32, 7.72, 36.66], [1.25, 5.87, 35.95], [0.32, 7.72, 34.32], [-2.45, 4.03, 33.63], [-3.83, 4.49, 32.63], [1.71, 7.26, 31.94], [-3.83, 4.49, 30.31], [1.71, 7.25, 29.6], [0.32, 7.71, 28.69], [1.24, 5.9, 27.88], [-0.14, 6.34, 38.28], [0.79, 4.49, 37.65], [-0.6, 4.95, 36.66], [0.32, 3.1, 35.95], [-0.6, 4.95, 34.32], [1.25, 5.87, 33.63], [-0.14, 6.33, 32.63], [0.78, 4.49, 31.94], [-0.14, 6.33, 30.31], [0.79, 4.5, 29.58], [-0.6, 4.96, 28.63], [0.32, 3.11, 27.92]], "relaxed_positions_A": [[-2.29, 6.9, 6.55], [-0.36, 2.31, 6.52], [0.4, 6.92, 6.52], [-4.61, 4.61, 8.22], [0.0, 4.61, 8.22], [2.31, 4.6, 9.87], [-2.3, 4.63, 9.88], [-2.31, 6.92, 11.49], [-2.31, 2.31, 11.49], [0.0, 2.31, 13.12], [0.0, 6.92, 13.12], [-4.62, 4.62, 14.75], [0.0, 4.62, 14.75], [2.31, 4.62, 16.39], [-2.31, 4.62, 16.39], [2.31, 2.31, 18.02], [-2.31, 2.31, 18.02], [0.0, 2.31, 19.65], [0.0, 6.92, 19.65], [-4.62, 4.62, 21.28], [0.0, 4.62, 21.28], [2.27, 4.36, 22.94], [-2.21, 5.19, 22.95], [1.88, 3.75, 25.79], [2.01, 7.1, 23.51], [-1.27, 2.05, 26.03], [0.33, 7.85, 25.95], [-1.0, 5.11, 25.82], [-1.07, 3.56, 38.29], [-0.15, 1.71, 37.67], [-1.53, 2.18, 36.68], [4.01, 4.95, 35.96], [-1.53, 2.18, 34.33], [0.31, 3.1, 33.64], [-1.07, 3.56, 32.64], [-0.15, 1.72, 31.95], [-1.07, 3.57, 30.3], [-0.14, 1.71, 29.6], [-1.53, 2.17, 28.68], [4.02, 4.93, 27.91], [2.62, 5.41, 38.29], [3.55, 3.56, 37.67], [2.16, 4.02, 36.68], [-1.53, 6.79, 35.96], [2.16, 4.02, 34.33], [4.01, 4.95, 33.64], [2.62, 5.41, 32.64], [3.55, 3.56, 31.95], [2.62, 5.41, 30.31], [3.54, 3.56, 29.6], [2.16, 4.04, 28.64], [-1.55, 6.82, 27.88], [1.7, 2.64, 38.29], [-1.99, 5.41, 37.67], [1.24, 1.25, 36.68], [-2.45, 4.02, 35.96], [1.24, 1.25, 34.33], [-1.53, 6.79, 33.64], [1.7, 2.64, 32.64], [-1.99, 5.41, 31.95], [1.7, 2.64, 30.3], [-1.99, 5.41, 29.57], [1.24, 1.25, 28.62], [-2.47, 3.99, 27.89], [-3.84, 4.49, 38.29], [1.7, 7.25, 37.67], [0.31, 7.72, 36.68], [1.24, 5.87, 35.96], [0.31, 7.72, 34.33], [-2.46, 4.02, 33.64], [-3.84, 4.48, 32.64], [1.7, 7.25, 31.95], [-3.84, 4.48, 30.31], [1.7, 7.25, 29.6], [0.31, 7.71, 28.68], [1.25, 5.89, 27.87], [-0.15, 6.33, 38.29], [0.78, 4.48, 37.67], [-0.61, 4.95, 36.68], [0.32, 3.1, 35.96], [-0.61, 4.95, 34.33], [1.24, 5.87, 33.64], [-0.15, 6.33, 32.64], [0.78, 4.48, 31.95], [-0.15, 6.33, 30.3], [0.78, 4.49, 29.58], [-0.61, 4.95, 28.62], [0.32, 3.09, 27.9]], "largest_force_eV_per_A": 0.013}, "notes_on_the_results": {"warnings": ["InSb's bare levels, and so the dipole, are those of its partly filled plane, and may be far from a real surface's. So may the line-up, where the crystals hardly bond.", "r²SCAN inverts InSb's bands, at least with spin–orbit coupling, so its shifts are those of its p and s levels at Γ, which were told apart once beforehand. Its edges are less sure for that.", "The Fermi level has reached r²SCAN's own conduction band, whose carriers hold it back, so the barriers are less sure. The edges are read just behind the relaxed atoms.", "A negative barrier's size isn't reliable, since the edges were corrected after the charge had settled, and the k-mesh misses the band's extremum. It means that there is little or no barrier, and that the other is about the gap.", "The joined cell has rearranged, moving an atom of In in InSb by 2.3 Å, and another search could end elsewhere.", "Alone, the slab of InSb has rearranged, moving an atom of In by 1.4 Å. Its bare levels are that slab's, and the work is measured against it."]}, "run_times": ["structure search with the learned potential PET-MAD and D3 (88 atoms): 296 s on 16 vCPUs (AMD EPYC).", "r²SCAN+rVV10 potentials and edges of a bulk crystal in our DFT code (2 atoms): 5 s on 16 vCPUs (AMD EPYC).", "HSE06 band edges of a bulk crystal in our DFT code (2 atoms): 6 s on 16 vCPUs (AMD EPYC).", "r²SCAN+rVV10 relaxation of a slab in our DFT code, 5 runs (28 to 88 atoms): 50 to 380 s each on 16 vCPUs (AMD EPYC).", "r²SCAN+rVV10 single point of a slab in our DFT code, 5 runs (28 to 88 atoms): 46 to 258 s each on 16 vCPUs (AMD EPYC, Intel Xeon)."]}